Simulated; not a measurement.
{"series": "Diffusion of B as an interstitial along grain boundaries of NiSi2 (fluorite)", "what_changes": "the boundary", "about": "These values are gathered from the members' own records, and the series may have further members that aren't given here. A pair of members is compared in the methods that have both. The methods disagree on it if two put it in opposite orders, each by more than any stated margin, and it's otherwise too close to tell if one is within that margin. Signs are counted likewise. A percentage is null where the mean size is within the margin. Agreement between methods doesn't show that they're right.", "quantities": [{"quantity": "migration barrier in the easiest direction, in eV", "methods_and_checks": ["r²SCAN forms and saddles in the DFT code, from a learned potential's search, with the other methods as single points on those structures, scaled to their own lattices. They're at 0 K, with one defect in a small periodic cell. Each migration barrier counts from the lowest state in its own cell, so a boundary that binds the mover can have a higher one than the crystal and still carry more. A migration barrier leaves out the cost of forming the defect. Antisites weren't sought beside a guest, while one of the host's own defects stands for any small group that was found with that atom less or more. Too few measurements could be compared to pass or fail our migration barriers in conducting compounds. The mean error of r²SCAN was 1.56 eV for 3 loosely measured activation energies of guests in films of TiN (205% of their size, with all of ours too high). Such measurements disagree widely, and a film may have open gaps between its grains. "], "members": [{"member": "Σ3 (111)[1-10] symmetric tilt boundary", "note": "For B as an interstitial, at the boundary: its route along [1-10] passes a form with an atom on another element's site, and such routes weren't sought systematically.", "r²SCAN": 1.85, "PBEsol": 1.73, "RPBE": 1.57}, {"member": "Σ11 (113)[1-10] symmetric tilt boundary", "note": "For B as an interstitial, at the boundary: its route along [1-10] passes a form with an atom on another element's site, and such routes weren't sought systematically. For B as an interstitial, at the boundary: its lowest form also has Si of the clean cell over 0.7 Å from any site, as when the guest pushes an atom aside or takes its place.", "r²SCAN": 1.53, "PBEsol": 1.27, "RPBE": 1.06}, {"member": "Σ5 (310)[001] symmetric tilt boundary", "r²SCAN": 1.9, "PBEsol": 1.61, "RPBE": 1.62}, {"member": "Σ5 (210)[001] symmetric tilt boundary", "note": "For B as an interstitial, at the boundary: its route along [001] passes a form with an atom on another element's site, and such routes weren't sought systematically.", "r²SCAN": 1.85, "PBEsol": 1.71, "RPBE": 1.51}], "agreement": {"margin": 0.05, "all methods": {"on_each_member's_sign": {"agree": 4, "disagree": 0}, "on_each_pair's_order": {"agree": 3, "disagree": 1, "too_close_to_tell": 2}}, "PBEsol against r²SCAN": {"on_each_member's_sign": {"agree": 4, "disagree": 0}, "on_each_pair's_order": {"agree": 3, "disagree": 0, "too_close_to_tell": 3}, "mean_difference": -0.203, "mean_absolute_difference_as_percent_of_the_mean_size": 11.4, "mean_absolute_difference_in_changes_between_members_as_percent_of_their_mean_size": 56.8}, "RPBE against r²SCAN": {"on_each_member's_sign": {"agree": 4, "disagree": 0}, "on_each_pair's_order": {"agree": 3, "disagree": 0, "too_close_to_tell": 3}, "mean_difference": -0.342, "mean_absolute_difference_as_percent_of_the_mean_size": 19.2, "mean_absolute_difference_in_changes_between_members_as_percent_of_their_mean_size": 56.8}}}, {"quantity": "segregation energy of the lowest state, in eV (negative where it's bound)", "methods_and_checks": ["r²SCAN forms and saddles in the DFT code, from a learned potential's search, with the other methods as single points on those structures, scaled to their own lattices. They're at 0 K, with one defect in a small periodic cell. Each migration barrier counts from the lowest state in its own cell, so a boundary that binds the mover can have a higher one than the crystal and still carry more. A migration barrier leaves out the cost of forming the defect. Antisites weren't sought beside a guest, while one of the host's own defects stands for any small group that was found with that atom less or more. Too few measurements could be compared to pass or fail our migration barriers in conducting compounds. The mean error of r²SCAN was 1.56 eV for 3 loosely measured activation energies of guests in films of TiN (205% of their size, with all of ours too high). Such measurements disagree widely, and a film may have open gaps between its grains. "], "members": [{"member": "Σ3 (111)[1-10] symmetric tilt boundary", "note": "For B as an interstitial, at the boundary: its route along [1-10] passes a form with an atom on another element's site, and such routes weren't sought systematically. For B as an interstitial, in the perfect crystal: its lowest form also has Ni of the clean cell over 0.7 Å from any site, as when the guest pushes an atom aside or takes its place. Its routes don't pass that form, so its barriers assume equilibrium between the forms, and leaving it may take more.", "r²SCAN": -3.39, "PBEsol": -3.23, "RPBE": -2.76}, {"member": "Σ11 (113)[1-10] symmetric tilt boundary", "note": "For B as an interstitial, at the boundary: its route along [1-10] passes a form with an atom on another element's site, and such routes weren't sought systematically. For B as an interstitial, at the boundary: its lowest form also has Si of the clean cell over 0.7 Å from any site, as when the guest pushes an atom aside or takes its place. For B as an interstitial, in the perfect crystal: its lowest form also has Ni of the clean cell over 0.7 Å from any site, as when the guest pushes an atom aside or takes its place. Its routes don't pass that form, so its barriers assume equilibrium between the forms, and leaving it may take more.", "r²SCAN": -3.28, "PBEsol": -3.08, "RPBE": -2.65}, {"member": "Σ5 (310)[001] symmetric tilt boundary", "note": "For B as an interstitial, in the perfect crystal: its lowest form also has Ni of the clean cell over 0.7 Å from any site, as when the guest pushes an atom aside or takes its place. Its routes don't pass that form, so its barriers assume equilibrium between the forms, and leaving it may take more.", "r²SCAN": -3.37, "PBEsol": -3.11, "RPBE": -2.79}, {"member": "Σ5 (210)[001] symmetric tilt boundary", "note": "For B as an interstitial, at the boundary: its route along [001] passes a form with an atom on another element's site, and such routes weren't sought systematically. For B as an interstitial, in the perfect crystal: its lowest form also has Ni of the clean cell over 0.7 Å from any site, as when the guest pushes an atom aside or takes its place. Its routes don't pass that form, so its barriers assume equilibrium between the forms, and leaving it may take more.", "r²SCAN": -3.56, "PBEsol": -3.22, "RPBE": -2.96}], "agreement": {"margin": 0.05, "all methods": {"on_each_member's_sign": {"agree": 4, "disagree": 0}, "on_each_pair's_order": {"agree": 3, "disagree": 0, "too_close_to_tell": 3}}, "PBEsol against r²SCAN": {"on_each_member's_sign": {"agree": 4, "disagree": 0}, "on_each_pair's_order": {"agree": 3, "disagree": 0, "too_close_to_tell": 3}, "mean_difference": 0.24, "mean_absolute_difference_as_percent_of_the_mean_size": 7.1, "mean_absolute_difference_in_changes_between_members_as_percent_of_their_mean_size": 69.8}, "RPBE against r²SCAN": {"on_each_member's_sign": {"agree": 4, "disagree": 0}, "on_each_pair's_order": {"agree": 5, "disagree": 0, "too_close_to_tell": 1}, "mean_difference": 0.61, "mean_absolute_difference_as_percent_of_the_mean_size": 17.9, "mean_absolute_difference_in_changes_between_members_as_percent_of_their_mean_size": 20.9}}}, {"quantity": "migration barrier in the easiest direction less the perfect crystal's, in eV", "methods_and_checks": ["r²SCAN forms and saddles in the DFT code, from a learned potential's search, with the other methods as single points on those structures, scaled to their own lattices. They're at 0 K, with one defect in a small periodic cell. Each migration barrier counts from the lowest state in its own cell, so a boundary that binds the mover can have a higher one than the crystal and still carry more. A migration barrier leaves out the cost of forming the defect. Antisites weren't sought beside a guest, while one of the host's own defects stands for any small group that was found with that atom less or more. Too few measurements could be compared to pass or fail our migration barriers in conducting compounds. The mean error of r²SCAN was 1.56 eV for 3 loosely measured activation energies of guests in films of TiN (205% of their size, with all of ours too high). Such measurements disagree widely, and a film may have open gaps between its grains. "], "members": [{"member": "Σ3 (111)[1-10] symmetric tilt boundary", "note": "For B as an interstitial, at the boundary: its route along [1-10] passes a form with an atom on another element's site, and such routes weren't sought systematically. For B as an interstitial, in the perfect crystal: its lowest form also has Ni of the clean cell over 0.7 Å from any site, as when the guest pushes an atom aside or takes its place. Its routes don't pass that form, so its barriers assume equilibrium between the forms, and leaving it may take more.", "r²SCAN": 1.69, "PBEsol": 1.58, "RPBE": 1.39}, {"member": "Σ11 (113)[1-10] symmetric tilt boundary", "note": "For B as an interstitial, at the boundary: its route along [1-10] passes a form with an atom on another element's site, and such routes weren't sought systematically. For B as an interstitial, at the boundary: its lowest form also has Si of the clean cell over 0.7 Å from any site, as when the guest pushes an atom aside or takes its place. For B as an interstitial, in the perfect crystal: its lowest form also has Ni of the clean cell over 0.7 Å from any site, as when the guest pushes an atom aside or takes its place. Its routes don't pass that form, so its barriers assume equilibrium between the forms, and leaving it may take more.", "r²SCAN": 1.37, "PBEsol": 1.12, "RPBE": 0.87}, {"member": "Σ5 (310)[001] symmetric tilt boundary", "note": "For B as an interstitial, in the perfect crystal: its lowest form also has Ni of the clean cell over 0.7 Å from any site, as when the guest pushes an atom aside or takes its place. Its routes don't pass that form, so its barriers assume equilibrium between the forms, and leaving it may take more.", "r²SCAN": 1.74, "PBEsol": 1.46, "RPBE": 1.44}, {"member": "Σ5 (210)[001] symmetric tilt boundary", "note": "For B as an interstitial, at the boundary: its route along [001] passes a form with an atom on another element's site, and such routes weren't sought systematically. For B as an interstitial, in the perfect crystal: its lowest form also has Ni of the clean cell over 0.7 Å from any site, as when the guest pushes an atom aside or takes its place. Its routes don't pass that form, so its barriers assume equilibrium between the forms, and leaving it may take more.", "r²SCAN": 1.69, "PBEsol": 1.56, "RPBE": 1.32}], "agreement": {"margin": 0.05, "all methods": {"on_each_member's_sign": {"agree": 4, "disagree": 0}, "on_each_pair's_order": {"agree": 3, "disagree": 1, "too_close_to_tell": 2}}, "PBEsol against r²SCAN": {"on_each_member's_sign": {"agree": 4, "disagree": 0}, "on_each_pair's_order": {"agree": 3, "disagree": 0, "too_close_to_tell": 3}, "mean_difference": -0.192, "mean_absolute_difference_as_percent_of_the_mean_size": 11.9, "mean_absolute_difference_in_changes_between_members_as_percent_of_their_mean_size": 56.8}, "RPBE against r²SCAN": {"on_each_member's_sign": {"agree": 4, "disagree": 0}, "on_each_pair's_order": {"agree": 3, "disagree": 0, "too_close_to_tell": 3}, "mean_difference": -0.368, "mean_absolute_difference_as_percent_of_the_mean_size": 22.7, "mean_absolute_difference_in_changes_between_members_as_percent_of_their_mean_size": 60.4}}}, {"quantity": "activation energy of that mover's dilute flux in the easiest direction less the perfect crystal's, in eV (with the segregation energy counted)", "methods_and_checks": ["r²SCAN forms and saddles in the DFT code, from a learned potential's search, with the other methods as single points on those structures, scaled to their own lattices. They're at 0 K, with one defect in a small periodic cell. Each migration barrier counts from the lowest state in its own cell, so a boundary that binds the mover can have a higher one than the crystal and still carry more. A migration barrier leaves out the cost of forming the defect. Antisites weren't sought beside a guest, while one of the host's own defects stands for any small group that was found with that atom less or more. Too few measurements could be compared to pass or fail our migration barriers in conducting compounds. The mean error of r²SCAN was 1.56 eV for 3 loosely measured activation energies of guests in films of TiN (205% of their size, with all of ours too high). Such measurements disagree widely, and a film may have open gaps between its grains. "], "members": [{"member": "Σ3 (111)[1-10] symmetric tilt boundary", "note": "For B as an interstitial, at the boundary: its route along [1-10] passes a form with an atom on another element's site, and such routes weren't sought systematically. For B as an interstitial, in the perfect crystal: its lowest form also has Ni of the clean cell over 0.7 Å from any site, as when the guest pushes an atom aside or takes its place. Its routes don't pass that form, so its barriers assume equilibrium between the forms, and leaving it may take more.", "r²SCAN": -1.7, "PBEsol": -1.66, "RPBE": -1.38}, {"member": "Σ11 (113)[1-10] symmetric tilt boundary", "note": "For B as an interstitial, at the boundary: its route along [1-10] passes a form with an atom on another element's site, and such routes weren't sought systematically. For B as an interstitial, at the boundary: its lowest form also has Si of the clean cell over 0.7 Å from any site, as when the guest pushes an atom aside or takes its place. For B as an interstitial, in the perfect crystal: its lowest form also has Ni of the clean cell over 0.7 Å from any site, as when the guest pushes an atom aside or takes its place. Its routes don't pass that form, so its barriers assume equilibrium between the forms, and leaving it may take more.", "r²SCAN": -1.9, "PBEsol": -1.96, "RPBE": -1.78}, {"member": "Σ5 (310)[001] symmetric tilt boundary", "note": "For B as an interstitial, in the perfect crystal: its lowest form also has Ni of the clean cell over 0.7 Å from any site, as when the guest pushes an atom aside or takes its place. Its routes don't pass that form, so its barriers assume equilibrium between the forms, and leaving it may take more.", "r²SCAN": -1.63, "PBEsol": -1.65, "RPBE": -1.35}, {"member": "Σ5 (210)[001] symmetric tilt boundary", "note": "For B as an interstitial, at the boundary: its route along [001] passes a form with an atom on another element's site, and such routes weren't sought systematically. For B as an interstitial, in the perfect crystal: its lowest form also has Ni of the clean cell over 0.7 Å from any site, as when the guest pushes an atom aside or takes its place. Its routes don't pass that form, so its barriers assume equilibrium between the forms, and leaving it may take more.", "r²SCAN": -1.87, "PBEsol": -1.66, "RPBE": -1.63}], "agreement": {"margin": 0.05, "all methods": {"on_each_member's_sign": {"agree": 4, "disagree": 0}, "on_each_pair's_order": {"agree": 2, "disagree": 0, "too_close_to_tell": 4}}, "PBEsol against r²SCAN": {"on_each_member's_sign": {"agree": 4, "disagree": 0}, "on_each_pair's_order": {"agree": 2, "disagree": 0, "too_close_to_tell": 4}, "mean_difference": 0.0425, "mean_absolute_difference_as_percent_of_the_mean_size": 4.6, "mean_absolute_difference_in_changes_between_members_as_percent_of_their_mean_size": 88.8}, "RPBE against r²SCAN": {"on_each_member's_sign": {"agree": 4, "disagree": 0}, "on_each_pair's_order": {"agree": 4, "disagree": 0, "too_close_to_tell": 2}, "mean_difference": 0.24, "mean_absolute_difference_as_percent_of_the_mean_size": 13.5, "mean_absolute_difference_in_changes_between_members_as_percent_of_their_mean_size": 65.3}}}]}